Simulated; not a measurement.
{"formula": "RbPbSbO4", "space_group": "P2_1/m", "property": "effective masses", "method": {"name": "r²SCAN without spin–orbit coupling or phonons, as the bare bands' conductivity masses, averaged over each edge's carriers at 300 K", "program": "The DFT code and BoltzTraP2 26.3.1", "known_error": "We have no test on bands as narrow as its holes', whose masses depend strongly on the functional, and whose real carriers often hop as small polarons, while in our tests the electrons' masses of 12 semiconductors were 8% off HSE06's."}, "notes": ["A carrier's mass is the harmonic mean over directions.", "The distance to the next band is the least at one k-point, among the states within 0.1 eV of the edge.", "Spin–orbit coupling on its heavy atoms can change the masses markedly.", "Coordinates of k are in the reciprocal axes of the conventional cell.", "The remaining notes are on the crystal's structure and ground state.", "The gap in r²SCAN is typically 20 to 30% too narrow, by our tests."], "values": {"electron_mass_mₑ": 0.97, "electron_masses_by_direction_mₑ": {"along b": 0.73, "at 2° from [10−1]": 0.91, "at 9° from [101]": 1.5}, "electron_density_of_states_mass_mₑ": 0.98, "effective_density_of_conduction_states_at_300_K_per_cm3": 2.4e+19, "conduction_bottom_at": "zone-boundary point k = (0, 0, 0.5)", "distance_to_the_next_conduction_band_eV": 0.77, "hole_mass_mₑ": 11, "hole_masses_by_direction_mₑ": {"along b": 5.1, "at 3° from [10−1]": 21, "at 8° from [101]": 32}, "hole_density_of_states_mass_mₑ": 20, "effective_density_of_valence_states_at_300_K_per_cm3": 2.3e+21, "valence_top_at": "near k = (0.22, 0.25, −0.47)", "distance_to_the_next_valence_band_eV": 0.0}, "structure": {"cell": {"a": 6.775, "b": 6.201, "c": 8.087, "beta": 116.73}, "sites": [["Rb", "2e", 0.1808, 0.25, 0.4588], ["Pb", "2e", 0.3267, 0.25, 0.0448], ["Sb", "2e", 0.7806, 0.25, 0.7925], ["O", "2e", 0.9518, 0.25, 0.6665], ["O", "2e", 0.9903, 0.25, 0.0468], ["O", "4f", 0.411, 0.5101, 0.2603]], "relaxed_in": "r²SCAN", "starting_structure": "a guess, made by putting other elements into a known structure and scaling its cell"}, "ground_state": {"method": "r²SCAN", "program": "dft", "energy_above_hull_meV_per_atom": 140, "magnetic_order": "none"}, "run_times": {"this_property": ["r²SCAN single point with band energies, 6 runs (14 atoms, 30 k-points): from 4 s (bands at 53 k-points) to 34 s (bands at 284 k-points) on 16 vCPUs, summing to 1.7 min.", "r²SCAN single point with band energies (14 atoms, 30 k-points, bands at 1 k-point): 9 s on 4 vCPUs (Intel Xeon).", "BoltzTraP2, band interpolation and Boltzmann transport (14 atoms, 5 bands, 644 irreducible k-points): 19 s on 4 vCPUs (AMD EPYC).", "Together these used 29 vCPU-minutes."]}}